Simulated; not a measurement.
{"formula": "RaPbF6", "space_group": "R-3", "property": "effective masses", "method": {"name": "r²SCAN without spin–orbit coupling or phonons, as the bare bands' conductivity masses, averaged over each edge's carriers at 300 K", "program": "The DFT code and BoltzTraP2 26.3.1"}, "notes": ["A carrier's mass is the harmonic mean over directions.", "The distance to the next band is the least at one k-point, among the states within 0.1 eV of the edge.", "Spin–orbit coupling on its heavy atoms can change the masses markedly.", "Coordinates of k are in the reciprocal axes of the conventional cell.", "The remaining notes are on the crystal's structure and ground state.", "Nearly all the compounds of Ra from which the hull is built are copies of like elements' compounds, so a missing competing phase is likelier than usual.", "The gap of a halide in r²SCAN is typically 25 to 35% too narrow, by our tests."], "caution": "Some of these results are doubtful; see the notes after them.", "values": {"electron_mass_mₑ": 0.78, "electron_density_of_states_mass_mₑ": 0.75, "effective_density_of_conduction_states_at_300_K_per_cm3": 1.6e+19, "conduction_bottom_at": "Γ", "distance_to_the_next_conduction_band_eV": "over 5", "hole_mass_mₑ": 7.7, "hole_masses_by_direction_mₑ": {"in the ab plane": 5.8, "along c": 23}, "hole_density_of_states_mass_mₑ": 28, "effective_density_of_valence_states_at_300_K_per_cm3": 3.7e+21, "valence_top_at": "near k = (0.18, 0.11, 0.81)", "distance_to_the_next_valence_band_eV": 0.0}, "structure": {"cell": {"a": 7.591, "c": 7.655}, "sites": [["Ra", "3a", 0, 0, 0], ["Pb", "3b", 0, 0, 0.5], ["F", "18f", 0.0592, 0.2355, 0.6717]], "relaxed_in": "r²SCAN", "starting_structure": "a guess, made by putting other elements into another crystal's structure, with its cell estimated from like compounds, by learned potentials and a fit to DFT's volumes"}, "ground_state": {"method": "r²SCAN", "program": "dft", "energy_above_hull_meV_per_atom": 0, "magnetic_order": "none"}, "notes_on_the_results": {"notes": ["Electrons, whose edge lies at Γ: 0.78 mₑ in all directions. Their density-of-states mass, with all bands and valleys, is 0.75 mₑ. At the edge's own wavevector, the next band lies 6.65 eV higher. Among the states within 0.1 eV of the edge, that vertical distance falls to about 6.35 eV."], "on_the_method": {"known_error": "We have no test on bands as narrow as its holes', whose masses depend strongly on the functional, and whose real carriers often hop as small polarons, while in our tests the electrons' masses of 12 semiconductors were 8% off HSE06's."}}, "run_times": {"this_property": ["r²SCAN single point with band energies, 2 runs (8 atoms, 81 k-points): 3 s (bands at 1 k-point) and 14 s (bands at 78 k-points) on 4 vCPUs.", "r²SCAN single point with band energies, 4 runs (8 atoms, 81 k-points): from 4 s (bands at 290 k-points) to 11 s (bands at 258 k-points) on 16 vCPUs, summing to 25 s.", "BoltzTraP2, band interpolation and Boltzmann transport (8 atoms, 8 bands, 586 irreducible k-points): 9 s on 4 vCPUs (AMD EPYC).", "Together these used 8.4 vCPU-minutes."]}}